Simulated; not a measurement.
{"reaction": "Si(CH3)4 + CH3CH2OH → Si(CH3)3(OCH2CH3) + CH4", "what": "Protolysis in the gas: the CH3CH2O of CH3CH2OH takes the place of CH3 on Si, and that leaves with its H.", "about": "One reaction of two uncharged molecules in the gas. The first is a precursor for atomic layer or chemical vapour deposition, a fragment of one or the product of its earlier exchanges, and the other a co-reactant, etchant, by-product or radical that it may meet. Such reactions run where doses overlap, and are only analogues of those on a surface. The reaction was listed by rule, so the same pair may react faster in another way, and its molecules may never have been made. Each is taken as a monomer, though some, such as BH3 and many of Al's, dimerise. Formulas show which atoms are joined, and no multiple bonds.", "method": {"program": "PySCF 2.15.1, in Gaussian basis sets with density fitting. Elements beyond Kr have scalar-relativistic core potentials, and lighter ones no relativity.", "search": "The learned potential OrbMol-v2 searched each molecule's shapes, conformers and spins. It sought the path from random guesses with the bonds half made, and by drawing the free molecules together, and followed each saddle down on both sides. Isomers of one complex are taken to interconvert freely.", "structures": "The lowest few forms of each molecule and the lowest path's saddles were relaxed in ωB97X-D3(BJ), in def2-TZVP with def2-SVP on C and H. So were that path's intermediates, and the reactants' complex and the deepest one where the potential binds them by over 34 kJ/mol, in one whole spin. That functional also gave the harmonic vibrations (by finite differences), the dipoles, the Mayer bond orders and the Hirshfeld charges, whose free atoms are spherical, spin-restricted Hartree–Fock ones.", "energies": "Single points on those structures in def2-TZVPD, with no counterpoise correction. ωB97M-V is the main method, and each molecule has the spin that is lowest in it. Open shells are unrestricted, and so is a singlet saddle, pair's complex or molecule with a partly filled d shell, where ωB97X-D3(BJ) finds that lower. Those states were tested for stability only in that functional, from which the others start. The d⁰ molecules of Cr, Ru and Os were tested too, unless a doubt says otherwise, but are taken as open shells only where all four functionals prefer that by 8 kJ/mol or more, since exact exchange favours it. Other singlet molecules are restricted and untested. r²SCAN has no exact exchange, and usually puts barriers too low. Spin–orbit coupling is left out, but for the levels of free O, OH and halogen atoms, which are from separate first-order PBE0 runs in our DFT code.", "CCSD(T)": "On restricted Hartree–Fock orbitals with a frozen core, in def2-TZVPP, plus MP2's change on going to def2-QZVPP. It isn't extrapolated to a complete basis. Transition metals' outer s and p shells, and the d shells of Ga to Br and In to I, are correlated in these valence bases with no counterpoise correction, which overbinds their saddles and complexes (by up to 26 kJ/mol, or 39%, in a few tests in MP2).", "thermal_terms": "Ideal gases at 1 bar, of rigid rotors with unscaled harmonic vibrations, each in one conformer. The entropy of modes under about 100 cm⁻¹ is damped by Grimme's formula. All the methods share these terms.", "rates": "Transition-state theory from the free reactants over each saddle, with Eckart's tunnelling. That is in series with their meeting, as hard spheres 5 Å across, and with the products' parting, by detailed balance with such a meeting (or for a single product, with its falling apart at kT/h). They're forward rates, in the limit of high pressure, with any complex in a steady state. An error of 10 kJ/mol changes one eightfold at 300 °C. The shared entropies' error can be tenfold too, and isn't in the spread."}, "known_errors": ["Against measurements on small molecules, ωB97M-V missed three of our five marks. Its reaction enthalpies are off by 7 kJ/mol on average (8%) in 27 cases with no transition metal, which passed, and by 20 (24%) in 14 with one, which missed. Its 16 rates of abstraction are off threefold on average, which passed. Its 12 other rates are off twentyfold, and their changes between like cases by 106%, which missed. The worst are its only two of transition metals: Ti(NMe2)4 with NH3 is ten million times too slow, for no known reason, and Fe(CO)4 with H2, which changes spin, 20,000 times too fast. Its 20 activation energies are off by 7 kJ/mol (42%), which missed. In that order CCSD(T), which lacks that Ti case, is off by 6%, 16%, elevenfold, eightfold and 21%. Four more cases have no calculated rate. Nearly all the rates are of silanes and germanes, and none is of Mo, W, Ru, Rh or Ir, nor of an exchange between centres, a silylation, an addition to an oxo or a transfer of O.", "In 47 random cases with a rate, most of them small, a separate search from other random starts gave one over ten times higher in 1 (2%), by 300,000 times, and over ten times lower in 2.", "DFT refines only the potential's lowest saddle for a stage, unless that fails. "], "molecules": {"Si(CH3)4": {"spin": "singlet", "reacting_bonds": ["Si–C 1.88 Å, order 1.12"], "charges_e": ["Si +0.39"], "dipole_D": 0.0, "symmetry_number": 12}, "CH3CH2OH": {"spin": "singlet", "reacting_bonds": ["H–O 0.96 Å, order 0.98"], "dipole_D": 1.66, "symmetry_number": 1}, "Si(CH3)3(OCH2CH3)": {"spin": "singlet", "reacting_bonds": ["Si–O 1.66 Å, order 1.13"], "charges_e": ["Si +0.43"], "dipole_D": 1.04, "symmetry_number": 1}, "CH4": {"spin": "singlet", "reacting_bonds": ["H–C 1.10 Å, order 1.00"], "dipole_D": 0.0, "symmetry_number": 12}}, "reaction_enthalpy_at_298_K_kJ_mol": {"ωB97M-V": -109.7, "PW6B95-D3(BJ)": -110.8, "PBE0-D3(BJ)": -102.3, "r²SCAN-D4": -111.9, "CCSD(T)": -110.6, "range": "9.6 kJ/mol, 9% of their mean size", "signs": "agree"}, "of_which_zero_point_kJ_mol": -2.7, "reaction_entropy_at_298_K_J_mol_K": -7.6, "ωB97M-V_reaction_free_energy_at_1_bar_kJ_mol": {"100 °C": -106.1, "200 °C": -104.1, "300 °C": -102.0, "400 °C": -99.6}, "paths": [{"whole_spin": "singlet", "tries": 160, "path": "The lowest found. A lower one may exist.", "stages": [{"saddle_between": "the reactants' complex and the products' complex, by descents on the potential, whose saddle is like this one", "imaginary_mode_cm-1": "819i", "enthalpy_over_the_free_reactants_at_298_K_kJ_mol": {"ωB97M-V": 184.5, "PW6B95-D3(BJ)": 187.6, "PBE0-D3(BJ)": 181.6, "r²SCAN-D4": 174.7, "CCSD(T)": 188.5, "range": "13.8 kJ/mol, 8% of their mean size", "signs": "agree"}, "of_which_zero_point_kJ_mol": -3.9, "entropy_at_298_K_J_mol_K": -152.2, "parting": ["Si–C 2.28 Å, order 0.66", "H–O 1.08 Å, order 0.61"], "forming": ["Si–O 1.92 Å, order 0.56", "H–C 1.54 Å, order 0.32"], "charge_on_the_first_reactants_atoms_e": -0.14, "structure_Å": "C 0.00 0.00 0.00; H 0.91 -0.61 0.05; H -0.86 -0.69 -0.10; H 0.02 0.62 -0.91; Si -0.25 1.09 1.52; C 0.50 -0.68 2.72; H 1.53 -0.55 2.35; H 0.61 -0.79 3.82; H 0.13 -1.65 2.33; C 1.17 2.16 2.11; H 1.23 3.10 1.54; H 2.14 1.64 2.03; H 1.02 2.42 3.17; C -1.43 2.38 0.74; H -1.76 3.14 1.46; H -2.33 1.93 0.28; H -0.90 2.90 -0.07; C -3.46 -0.11 4.00; H -4.49 -0.45 3.82; H -2.89 -0.96 4.42; H -3.49 0.69 4.75; C -2.84 0.38 2.71; H -2.80 -0.43 1.95; H -3.41 1.21 2.28; O -1.51 0.86 2.95; H -0.77 0.08 3.12"}]}], "rates": {"°C": [100, 200, 300, 400], "log10_rate_constant_cm3_per_molecule_and_s": {"ωB97M-V": [-40.1, -34.7, -31.1, -28.6], "PW6B95-D3(BJ)": [-40.6, -35.0, -31.4, -28.9], "PBE0-D3(BJ)": [-39.7, -34.4, -30.9, -28.4], "r²SCAN-D4": [-38.8, -33.6, -30.2, -27.9], "CCSD(T)": [-40.7, -35.2, -31.5, -28.9], "range": [1.9, 1.6, 1.3, 1.0]}, "ωB97M-V_log10_chance_per_collision": [-30.7, -25.4, -21.8, -19.3], "ωB97M-V_limited_at_300_°C_by": "a saddle", "ωB97M-V_tunnelling_factor_at_the_highest_saddle": [1.6, 1.3, 1.2, 1.1]}, "run_times": ["search over shapes, conformers and spins, with the learned potential OrbMol-v2, 4 runs (5 to 21 atoms): 9 to 47 s each on 4 vCPUs (AMD EPYC, Intel Xeon).", "ωB97X-D3(BJ) relaxations and vibrations, and single points in four functionals, in PySCF, 2 runs (17 to 21 atoms): 282 to 603 s each on 8 vCPUs (AMD EPYC).", "ωB97X-D3(BJ) relaxations and vibrations, and single points in four functionals, in PySCF, 2 runs (5 to 9 atoms): 15 to 112 s each on 4 vCPUs (AMD EPYC, Intel Xeon).", "search for a reaction's path, with the learned potential OrbMol-v2, 2 runs (26 atoms): 810 to 1,141 s each on 16 vCPUs (AMD EPYC).", "ωB97X-D3(BJ) saddle search and vibrations, and single points in four functionals, in PySCF (26 atoms): 2,495 s on 8 vCPUs (AMD EPYC).", "CCSD(T) in a triple-zeta basis, and MP2 in that and a quadruple-zeta one, in PySCF, 2 runs (21 to 26 atoms): 3,001 to 6,741 s each on 32 vCPUs (Intel Xeon).", "CCSD(T) in a triple-zeta basis, and MP2 in that and a quadruple-zeta one, in PySCF (17 atoms): 1,135 s on 16 vCPUs (AMD EPYC).", "CCSD(T) in a triple-zeta basis, and MP2 in that and a quadruple-zeta one, in PySCF, 2 runs (5 to 9 atoms): 7 to 73 s each on 4 vCPUs (AMD EPYC, Intel Xeon)."]}